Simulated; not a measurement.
{"formula": "BaYInO4", "space_group": "P2_1/c", "property": "orbital make-up of the electronic states", "method": {"name": "r²SCAN, with Löwdin's projections of the states", "program": "our DFT code", "known_error": "In our tests on 61 crystals, our DFT code and VASP agreed within 0.05 eV on a centre and 1 point on a share nine times in ten, but another choice of orbitals often changes a share by 10 to 60% of itself, and typically moves a centre by 0.1 eV, or by 0.3 for an early metal's d and 0.7 for a metal's p."}, "notes": ["Our DFT code projects the states on free atoms' orbitals, made orthogonal by Löwdin's method, and our own script averages over energy, so counts and shares are approximate.", "A shell's centre is the mean energy of the middle 80% of its filled states, over all its element's atoms, and its marks are the means around their 10% and 90% points. Its count includes its share of the bonds, so a formally empty shell has one too.", "What a shell has below the lowest energy that is counted, as in the 2s bands of N, O and F, is left out, so its count can be short.", "Energies are from the valence-band top, and states are counted down to −12 eV, or −17 for Ba 5p and In 5s. A shell may have gaps between its marks, so its centre is a mean and needn't be a level. Weight in a distant band can pull a mark far out, and the centre too.", "The shares of the highest filled and the lowest empty state are means over any states that are degenerate with them. Those within 0.3 eV can differ, since a flatter band nearby can outweigh that state.", "The empty d shell of Ba is projected on for the shares, and not for the counts.", "The d shells of Ba and Y are wide enough to take in part of the neighbours' states, so their weight in the filled states can be too high.", "These states are calculated without spin–orbit coupling, which would split Ba 5p and In 5p.", "The remaining notes are on the crystal's structure and ground state.", "The gap in r²SCAN is typically 20 to 30% too narrow, by our tests."], "caution": "Some of these results are doubtful; see the notes after them.", "values": {"filled_shells": {"Ba 5p": {"electrons_per_atom": 5.9, "centre_eV": -10.61, "lower_mark_eV": -10.9, "upper_mark_eV": -9.8}, "Y 4d": {"electrons_per_atom": 1.2, "centre_eV": -2.17, "lower_mark_eV": -3.9, "upper_mark_eV": -1.0}, "In 5s": {"electrons_per_atom": 0.5, "centre_eV": -4.88, "lower_mark_eV": -7.4, "upper_mark_eV": -2.9}, "In 5p": {"electrons_per_atom": 0.8, "centre_eV": -2.83, "lower_mark_eV": -6.0, "upper_mark_eV": -1.4}, "O 2p": {"electrons_per_atom": 5.1, "centre_eV": -1.53, "lower_mark_eV": -3.5, "upper_mark_eV": -0.5}}, "shares_within_0.3_eV_of_the_valence_band_top_percent": {"O 2p": 92, "Ba 5d": 2, "Y 4d": 1, "the rest": 5}, "shares_within_0.3_eV_of_the_conduction_band_bottom_percent": {"In 5s": 30, "O 2p": 10, "Ba 5d": 2, "Y 4d": 1, "In 5p": 1, "the rest": 55}, "shares_of_the_highest_filled_state_percent": {"O 2p": 95, "Ba 5d": 1, "the rest": 4}, "shares_of_the_lowest_empty_state_percent": {"In 5s": 29, "O 2p": 8, "Ba 5d": 2, "Y 4d": 1, "the rest": 60}}, "structure": {"cell": {"a": 8.974, "b": 5.966, "c": 8.287, "beta": 104.37}, "sites": [["Ba", "4e", 0.1497, 0.2481, 0.0376], ["Y", "4e", 0.4596, 0.744, 0.5991], ["In", "4e", 0.1747, 0.7389, 0.2951], ["O", "4e", 0.0168, 0.0113, 0.2316], ["O", "4e", 0.1991, 0.6876, 0.0521], ["O", "4e", 0.3438, 0.0274, 0.8952], ["O", "4e", 0.4109, 0.567, 0.8298]], "relaxed_in": "r²SCAN", "starting_structure": "a guess, made by putting other elements into another crystal's structure, and relaxing or resizing it with learned potentials"}, "ground_state": {"method": "r²SCAN", "program": "our DFT code", "energy_above_hull_meV_per_atom": 0, "magnetic_order": "none"}, "notes_on_the_results": {"notes": ["The highest energy at which Ba 5p holds most of the states is −10.38 eV, and the next band begins 4.35 eV above that.", "The rest of the states lies in shells that aren't named, such as most elements' outer s, or in no orbital, as between the atoms. At the conduction-band bottom it is so large that the named shells are a poor description. Most metals' empty p shells aren't projected on, so their neighbours' counts and shares take in part of that weight."]}, "run_times": {"this_property": ["Our DFT code, r²SCAN single point with density of states, 2 runs (28 atoms, 45 k-points, 490-point k-mesh for the density of states): 59 to 60 s each on 16 vCPUs (AMD EPYC).", "Of these, the runs added for the analysis of the shells (methods run: r²SCAN) used 16 vCPU-minutes.", "Of these, the runs added for the analysis of the band edges (methods run: r²SCAN) used 16 vCPU-minutes.", "A calculation may also rest on runs that weren't added for it."]}}